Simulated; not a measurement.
{"title": "Os dissolved in Ti₃SiC₂", "series": ["Guests in Ti₃SiC₂, between the sites", "Guests in Ti₃SiC₂, on the C site", "Guests in Ti₃SiC₂, on the Si site", "Guests in Ti₃SiC₂, on the Ti site", "Os in conducting carbides, between the sites", "Os in conducting carbides, on a metal's site", "Os in conducting carbides, on a non-metal's site"], "method": "Plane-wave PAW DFT in our DFT code, in a neutral periodic cell of the ideal crystal, of fixed size, at 0 K, with no zero-point energy or spin–orbit coupling. The learned potential PET-OMat-S 1.0 proposed starting structures, and gives none of the values. r²SCAN relaxed them with quicker settings: a 2×2×2 k-mesh, a smearing of 0.2 eV, coarser grids, larger cores for a host's late metals, and plane waves that fade out around 390 eV. r²SCAN's energies are single points at those structures, on a 6×6×4 mesh (interpolated from a coarser one) with that cutoff at 570 eV and a search for lower electronic and magnetic states, and are extrapolated from a smearing of 0.1 eV to none. PBEsol, RPBE and optB86b-vdW gave single points on the coarse mesh, with spin only where r²SCAN has moments and with those structures stretched to each one's own lattice, and take r²SCAN's correction for the mesh.", "definitions": "A solution energy is that of putting one guest atom in the crystal, and is positive where that costs energy. The guest comes from hexagonal close-packed Os. A removed host atom joins its own pure element (hexagonal close-packed Ti; diamond-cubic Si; diamond), so energies for different sites aren't for one equilibrium. A relaxation volume is by how much the defect would swell the crystal at a fixed shape (which the bulk modulus also assumes), from the cell's pressure. The strain energy is roughly what that swelling would take off the solution energy, and hasn't been taken off.", "known_errors": "These solution energies haven't been checked against measurements. In tests, a final mesh 1.6 times as dense moved 9 solution energies by 0.03 eV on average (0.9% of their size, and 0.06 eV at most). Cells of twice the size moved 15 solution energies by 0.05 eV on average (1.4% of their size, and 0.19 eV at most). VASP in our DFT code's place moved 9 solution energies by 0.01 eV on average (0.3% of their size, and 0.03 eV at most).", "host": {"name": "Ti₃SiC₂", "structure": "layered MAX phase", "space_group": "P6_3/mmc (194)", "r²SCAN lattice constants, Å": [3.067, 3.067, 17.681], "r²SCAN bulk modulus, GPa": 193, "supercell": "192 sites, at least 12.27 Å from their images", "formation energy, eV per atom": {"r²SCAN": -0.97, "PBEsol": -0.93, "RPBE": -0.86, "optB86b-vdW": -0.93}, "r²SCAN mean Bader charges, e": {"Ti": 1.63, "Si": -1.05, "C": -1.92}}, "sites": {"on the Ti site": {"solution energy, eV": {"against pure Ti": {"r²SCAN": 2.24, "PBEsol": 2.09, "RPBE": 2.08, "optB86b-vdW": 2.17}}, "agreement": "r²SCAN, PBEsol, RPBE and optB86b-vdW put it from 2.08 to 2.24 eV, a spread of 7% of r²SCAN's value.", "in r²SCAN": {"guest's nearest atoms' distances, Å": {"C": [2.13, 2.13, 2.13], "Si": [2.56, 2.57, 2.57]}, "guest's Bader charge, e": -0.08, "guest's Bader volume, Å³": 16.9, "guest's moment, μB": 0.0, "relaxation volume, Å³": -4.3, "those distances in the perfect crystal, Å": {"C": [2.09, 2.09, 2.09], "Si": [2.7, 2.7, 2.7]}, "guest's distance from the site, Å": 0.06, "largest move of a host atom, Å": 0.12, "strain energy of the fixed cell, eV": 0.0, "atoms around the guest (x y z from it, Å)": "C -1.54 0.89 1.17; C 0.00 -1.78 1.17; C 1.54 0.89 1.17; Si 1.43 -0.83 -1.96; Si 0.01 1.66 -1.96; Si -1.43 -0.84 -1.96; Ti -1.52 -0.88 2.43; Ti 0.00 1.76 2.43; Ti 1.53 -0.88 2.44; Ti 1.53 -2.64 0.04; Ti 3.05 0.00 0.04; Ti -3.05 0.00 0.04; Ti -1.52 2.64 0.04; Ti -1.53 -2.64 0.04; Ti 1.52 2.64 0.04", "each Wyckoff site's energy over the lowest, with the quicker settings, eV": [["2a", 1.02], ["4f", 0.0]]}}, "on the Si site": {"solution energy, eV": {"against pure Si": {"r²SCAN": 1.03, "PBEsol": 1.77, "RPBE": 1.23, "optB86b-vdW": 1.51}}, "agreement": "r²SCAN, PBEsol, RPBE and optB86b-vdW put it from 1.03 to 1.77 eV, a spread of 72% of r²SCAN's value.", "in r²SCAN": {"guest's nearest atoms' distances, Å": {"Si": [2.7, 2.71, 2.71, 2.71, 2.72, 2.72], "Ti": [2.76, 2.76, 2.76, 2.76, 2.76, 2.76]}, "guest's Bader charge, e": -1.58, "guest's Bader volume, Å³": 21.8, "guest's moment, μB": 0.0, "relaxation volume, Å³": 6.6, "those distances in the perfect crystal, Å": {"Ti": [2.7, 2.7, 2.7, 2.7, 2.7, 2.7], "Si": [3.07, 3.07, 3.07, 3.07, 3.07, 3.07]}, "guest's distance from the site, Å": 0.0, "largest move of a host atom, Å": 0.37, "strain energy of the fixed cell, eV": 0.01, "atoms around the guest (x y z from it, Å)": "Si 2.70 -0.05 0.00; Si -1.31 2.37 0.00; Si -2.71 -0.05 0.00; Si 1.40 -2.32 0.00; Si -1.40 -2.34 0.00; Si 1.33 2.38 0.00; Ti 0.00 -1.73 -2.15; Ti 0.00 -1.73 2.15; Ti -1.50 0.87 -2.15; Ti -1.50 0.86 2.15; Ti 1.50 0.86 2.15; Ti 1.50 0.86 -2.15"}}, "on the C site": {"solution energy, eV": {"against pure C": {"r²SCAN": 6.53, "PBEsol": 6.64, "RPBE": 6.14, "optB86b-vdW": 6.49}}, "agreement": "r²SCAN, PBEsol, RPBE and optB86b-vdW put it from 6.14 to 6.64 eV, a spread of 8% of r²SCAN's value.", "in r²SCAN": {"guest's nearest atoms' distances, Å": {"Ti": [2.24, 2.25, 2.25, 2.88, 2.9, 2.91], "Si": [2.65, 2.65, 2.66]}, "guest's Bader charge, e": -1.6, "guest's Bader volume, Å³": 21.3, "guest's moment, μB": 0.0, "relaxation volume, Å³": 19.1, "those distances in the perfect crystal, Å": {"Ti": [2.09, 2.09, 2.09, 2.19, 2.19, 2.19]}, "guest's distance from the site, Å": 1.03, "largest move of a host atom, Å": 0.49, "strain energy of the fixed cell, eV": 0.1, "atoms around the guest (x y z from it, Å)": "Ti -1.93 -1.13 -0.19; Ti 0.03 2.24 -0.19; Ti 1.95 -1.11 -0.19; Si -1.42 0.83 -2.07; Si 0.01 -1.65 -2.07; Si 1.45 0.84 -2.07; Ti -1.54 0.90 2.26; Ti 0.02 -1.80 2.27; Ti 1.58 0.90 2.27; C -3.11 0.00 1.04; C -1.54 2.71 1.03; C -1.55 -2.71 1.04; C 1.58 -2.71 1.03; C 1.59 2.71 1.04; C 3.15 0.00 1.04"}}, "added, as an interstitial": {"solution energy, eV": {"r²SCAN": 0.86, "PBEsol": 1.29, "RPBE": 1.07, "optB86b-vdW": 1.29}, "agreement": "r²SCAN, PBEsol, RPBE and optB86b-vdW put it from 0.86 to 1.29 eV, a spread of 50% of r²SCAN's value.", "in r²SCAN": {"form": "The guest lies off the sites, 0.96 Å from the nearest. Empty or shared sites: Si (1.0 Å from the guest), Si (3.4 Å from the guest). An atom of Si (2.3 Å from the guest) lies off the sites, 2.3 Å from an atom of Si. An atom of Si (4.1 Å from the guest) lies off the sites, 2.4 Å from an atom of Si.", "guest's nearest atoms' distances, Å": {"Si": [2.3, 2.42, 2.44, 2.7], "Ti": [2.55, 2.55, 2.7, 2.7]}, "guest's Bader charge, e": -2.05, "guest's Bader volume, Å³": 23.1, "guest's moment, μB": 0.0, "relaxation volume, Å³": 13.4, "atoms around the guest (x y z from it, Å)": "Si 2.25 -0.50 0.00; Si -2.40 0.33 0.00; Si -0.72 -2.34 0.00; Ti -0.66 1.22 2.14; Ti -0.66 1.22 -2.14; Ti 0.89 -1.44 2.10; Ti 0.89 -1.44 -2.10; Si -0.37 2.67 0.00; Ti -2.14 -1.40 2.05; Ti -2.14 -1.40 -2.05; C -0.62 -0.56 3.22; C -0.62 -0.56 -3.22; Ti 2.42 1.22 2.01; Ti 2.42 1.22 -2.01", "strain energy of the fixed cell, eV": 0.05}}}, "run_times": ["r²SCAN relaxation of the perfect supercell, in our DFT code (192 atoms): 189 s on 16 vCPUs (AMD EPYC).", "r²SCAN single points at the full cutoff, on the fine mesh with a search for lower electronic states, and on the coarse mesh, in our DFT code, 8 runs (192 to 193 atoms): 64 to 87 s each on one H100.", "single points in PBEsol, RPBE, optB86b-vdW, in our DFT code, 5 runs (192 to 193 atoms): 15 to 45 s each on one H100.", "relaxations of a reference crystal or molecule in each functional, in our DFT code, 10 runs (2 to 12 atoms): 9 to 50 s each on 8 vCPUs (AMD EPYC, AMD EPYC 9755, Intel Xeon 6975P-C).", "a search for single sites' forms with the learned potential PET-OMat-S 1.0, which only proposes structures, 3 runs (192 atoms): 124 to 193 s each on 4 vCPUs (AMD EPYC).", "r²SCAN relaxations of one site, in our DFT code, 3 runs (192 atoms): 936 to 1,172 s each on 8 vCPUs (AMD EPYC 9755).", "a search for forms and paths with the learned potential PET-OMat-S 1.0, which only proposes structures (193 atoms): 1,200 s on 8 vCPUs (Intel Xeon).", "a stretch of the search for the lowest path, which is many r²SCAN relaxations and elastic bands, in our DFT code (193 atoms): 697 s on one H100."]}